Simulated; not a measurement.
{"series": "Local modes of an interstitial atom in bixbyite Y₂O₃", "what_changes": "the atom, with its charge", "about": "These values are gathered from the members' own records, and the series may have further members that aren't given here. A pair of members is compared in the methods that have both. The methods disagree on it if two put it in opposite orders, each by more than any stated margin, and it's otherwise too close to tell if one is within that margin. Signs are counted likewise. A percentage is null where the mean size is within the margin. Agreement between methods doesn't show that they're right.", "quantities": [{"quantity": "the harmonic wavenumber of the highest local vibrational mode of the defect's light atoms and their neighbours, in cm⁻¹", "methods_and_checks": [{"for": ["H_i(+1)", "H_i(-1)"], "about": "Plane-wave PAW DFT in VASP, by finite displacements, in cells of 64 to 224 sites. Each method relaxes the defect itself, on one fixed lattice. A mode counts as local only outside the host's phonon bands, so a defect with none may still vibrate faster than one whose mode lies in a gap between them. Another method's value is for the mode that is highest in r²SCAN, though it may not be that method's own highest. It's r²SCAN's value times their ratio, which may be from a smaller cell or fewer k-points. A small v is a vacancy. For modes of H, r²SCAN passed a check against 43 measured lines, mostly stretches, in Si, Ge, III–V and II–VI compounds and oxides. Taking the anharmonic fundamental where one is given, it was 3.3% off on average and 12% at worst, and its changes between defects in one host were 15% off, with the right sign in all 61 that were over 3%. Ten of those stretches have only a harmonic value, which was 5% too high on average. With the same anharmonic shifts, HSE06 was about 4% off (mostly too high), PBEsol 6% (mostly too low) and RPBE 3%."}, {"for": ["O_i(+1)", "O_i(+2)", "O_i(0)"], "about": "Plane-wave PAW DFT in VASP, by finite displacements, in cells of 64 to 224 sites. Each method relaxes the defect itself, on one fixed lattice. A mode counts as local only outside the host's phonon bands, so a defect with none may still vibrate faster than one whose mode lies in a gap between them. Another method's value is for the mode that is highest in r²SCAN, though it may not be that method's own highest. It's r²SCAN's value times their ratio, which may be from a smaller cell or fewer k-points. A small v is a vacancy. For modes of heavier atoms, r²SCAN passed a check against 45 measured lines in semiconductors, with none in an oxide. It found no mode for one. Its harmonic values of the rest were 2.0% off on average and 9% at worst, and its changes between defects in one host were 8% off, with the right sign in 269 of the 270 that were over 3%. HSE06 was about 2% off, and PBEsol and RPBE 3 to 4% too low."}], "members": [{"member": "H_i(+1)", "note": "In r²SCAN it lies 429% above the host's phonon bands. The light atom with the largest share is H (94%), which is nearest to O at 0.99 Å and Y at 2.33 Å.", "r²SCAN": 3273.0, "HSE06": 3365.0, "PBEsol": 3006.0, "RPBE": 3152.0}, {"member": "H_i(-1)", "note": "In r²SCAN it lies 83% above the host's phonon bands. The light atom with the largest share is H (98%), which is nearest to Y at 2.30 Å and Y at 2.30 Å.", "r²SCAN": 1135.0, "HSE06": 1132.0, "PBEsol": 1084.0, "RPBE": 1109.0}, {"member": "O_i(+1)", "note": "In r²SCAN it lies 71% above the host's phonon bands. The light atom with the largest share is O (50%), which is nearest to O at 1.35 Å and Y at 2.28 Å.", "r²SCAN": 1056.0, "HSE06": 1273.0, "PBEsol": 1012.0, "RPBE": 973.0}, {"member": "O_i(+2)", "note": "In r²SCAN it lies 40% above the host's phonon bands. The light atom with the largest share is O (54%), which is nearest to O at 1.47 Å and O at 1.47 Å.", "r²SCAN": 868.0, "HSE06": 969.0, "PBEsol": 853.0, "RPBE": 816.0}, {"member": "O_i(0)", "note": "In r²SCAN it lies 49% above the host's phonon bands. The light atom with the largest share is O (40%), which is nearest to O at 1.48 Å and Y at 2.21 Å.", "r²SCAN": 922.0, "HSE06": 1011.0, "PBEsol": 909.0, "RPBE": 879.0}], "agreement": {"margin": 10.0, "all methods": {"on_each_member's_sign": {"agree": 5, "disagree": 0}, "on_each_pair's_order": {"agree": 9, "disagree": 1}}, "HSE06 against r²SCAN": {"on_each_member's_sign": {"agree": 5, "disagree": 0}, "on_each_pair's_order": {"agree": 9, "disagree": 1}, "mean_difference": 99.2, "mean_absolute_difference_as_percent_of_the_mean_size": 6.9, "mean_absolute_difference_in_changes_between_members_as_percent_of_their_mean_size": 9.0}, "PBEsol against r²SCAN": {"on_each_member's_sign": {"agree": 5, "disagree": 0}, "on_each_pair's_order": {"agree": 10, "disagree": 0}, "mean_difference": -78.0, "mean_absolute_difference_as_percent_of_the_mean_size": 5.4, "mean_absolute_difference_in_changes_between_members_as_percent_of_their_mean_size": 10.8}, "RPBE against r²SCAN": {"on_each_member's_sign": {"agree": 5, "disagree": 0}, "on_each_pair's_order": {"agree": 10, "disagree": 0}, "mean_difference": -65.0, "mean_absolute_difference_as_percent_of_the_mean_size": 4.5, "mean_absolute_difference_in_changes_between_members_as_percent_of_their_mean_size": 4.6}}}]}